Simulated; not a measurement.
{"formula": "RbPb2Cl5", "space_group": "P2_1/c", "property": "relaxed structure and ground state", "method": {"name": "r²SCAN+D3", "program": "dft", "in_general": "The crystal is relaxed with density functional theory in a plane-wave PAW code, using r²SCAN+D3, with spin. That is r²SCAN, a meta-GGA functional, with the D3(BJ) correction for dispersion forces. DFT starts from a learned potential's guess (PET-MAD or PET-OMat) where that lies near the starting structure, and from the starting structure too where the guess goes far. A few collinear magnetic orders are tried wherever a moment survives, and the relaxation keeps the starting symmetry unless such an order lowers it. All this is at 0 K, for perfectly ordered crystals, without zero-point energy, spin–orbit coupling or a Hubbard U. D3 adds an attraction between pairs of atoms, whose strength goes by their elements and their numbers of neighbours. It is used with Becke–Johnson damping and without its three-body term. D4 has one, but its pair terms differ too, since they depend on charges and have other fitted numbers. In the binding between layers, chains or molecules, that difference outweighed the triples in about half of 38 crystals that we compared. For some elements the pairs' strength can change abruptly with the number of neighbours, which put steps of up to 75 meV per atom in the energies of their measured crystals as we scaled the cells. Such steps turned up with Cr, Mn, Fe, Co, Ni, Ge, Mo, Tc, Ru, Pd, In, Sn, W, Re, Tl and Pb, though seldom with some of them.", "caveats": ["Spin–orbit coupling, which is left out, may narrow this gap. In our tests on 186 insulators with lead, pooled over methods from PBE and r²SCAN to hybrids and G₀W₀, it took 0.3 eV off the gap in the median, and up to 1.4."]}, "notes": ["The dispersion term of r²SCAN+D3 can change abruptly with an atom's number of neighbours. As we scaled measured crystals' cells, this put steps of up to 6 meV per atom in the energies of some with Pb. We didn't check this crystal or its elements' references for such a step. One could make its cell and energy wrong."], "values": {"volume_Å3_per_atom": 27.93, "density_g_per_cm3": 5.03, "formation_energy_eV_per_atom": -1.694, "band_gap_eV": 4.07, "least_direct_gap_eV": 4.21, "magnetic_order": "none"}, "structure": {"cell": {"a": 8.975, "b": 7.966, "c": 12.502, "beta": 90.13}, "sites": [["Rb", "4e", 0.0099, 0.0591, 0.3321], ["Pb", "4e", 0.2483, 0.5649, 0.494], ["Pb", "4e", 0.493, -0.0101, 0.6747], ["Cl", "4e", 0.0409, 0.1802, 0.0752], ["Cl", "4e", 0.276, 0.1515, 0.8107], ["Cl", "4e", 0.2714, 0.6861, 0.7203], ["Cl", "4e", 0.2833, 0.5425, 0.9983], ["Cl", "4e", 0.4571, 0.1667, 0.0974]], "relaxed_in": "r²SCAN+D3", "starting_structure": "a guess, made by putting other elements into another crystal's structure, and relaxing or resizing it with learned potentials", "before_relaxation": {"space_group": "P2_1/c", "cell": {"a": 9.014, "b": 8.106, "c": 12.666, "beta": 90.12}, "sites": [["Rb", "4e", 0.0114, 0.0579, 0.3317], ["Pb", "4e", 0.2475, 0.5637, 0.4949], ["Pb", "4e", 0.4895, 0.0015, 0.6751], ["Cl", "4e", 0.0392, 0.1801, 0.0738], ["Cl", "4e", 0.2688, 0.1462, 0.8108], ["Cl", "4e", 0.2717, 0.6862, 0.7178], ["Cl", "4e", 0.2874, 0.5456, 0.9974], ["Cl", "4e", 0.4582, 0.1634, 0.1008]]}}, "notes_on_the_results": {"notes": ["Relaxed RbPb₂Cl₅: space group P2_1/c, 32 atoms in the primitive cell, 27.93 Å³ per atom, 5.03 g/cm³", "Neighbours: Rb has 9 Cl at 3.27 to 3.69 Å. Pb1 has 7 Cl at 2.88 to 3.14 Å. Pb2 has 8 Cl at 2.89 to 3.41 Å. Cl1 has 2 Pb at 2.88 Å (105° apart) and 3 Rb (1 at 3.27, 1 at 3.36 and 1 at 3.69 Å). Cl2 has 3 Pb (1 at 2.88, 1 at 2.89 and 1 at 3.41 Å, the nearest two 105° apart) and 2 Rb at 3.33 and 3.54 Å. Cl3 has 3 Pb (1 at 2.94, 1 at 3.00 and 1 at 3.18 Å) and 2 Rb at 3.30 and 3.36 Å. Cl4 has 3 Pb (1 at 2.91, 1 at 2.98 and 1 at 3.14 Å) and 2 Rb at 3.31 and 3.39 Å. Cl5 has 4 Pb at 2.92 to 3.14 Å.", "Formation energy: −1.694 eV per atom, from bcc Rb (space group Im-3m), fcc Pb (space group Fm-3m) and Cl₂ molecules.", "Magnetism: no moments survive from a start with parallel spins.", "Band gap (r²SCAN+D3): 4.07 eV, indirect, from Γ to a point near k = (0.05, 0.42, 0.36). The least direct gap is 4.21 eV, at a point near k = (0.11, 0.28, 0.19). Spin–orbit coupling, which is left out, may narrow this gap. In our tests on 186 insulators with lead, pooled over methods from PBE and r²SCAN to hybrids and G₀W₀, it took 0.3 eV off the gap in the median, and up to 1.4. Here k is in the reciprocal axes of the conventional cell."]}, "run_times": {"this_calculation": ["The learned potential PET-MAD, first guess at the structure, which DFT may not use (32 atoms): 14 s on 4 vCPUs (AMD EPYC).", "r²SCAN+D3 single point (32 atoms, 12 k-points, spin-polarised): 11 s on 16 vCPUs (AMD EPYC).", "r²SCAN+D3 relaxation, 2 runs (32 atoms): 13 s (12 k-points, 6 steps) and 13 s (48 k-points, 2 steps) on 16 vCPUs (AMD EPYC).", "r²SCAN+D3 single point with band energies, 5 runs (32 atoms, 12 k-points): from 12 s (bands at 30 k-points) to 29 s (bands at 10 k-points) on 16 vCPUs, summing to 1.9 min.", "s-dftd3, D3 dispersion energies at several volumes (32 atoms): 1 s on 4 vCPUs (AMD EPYC).", "Together these used 40 vCPU-minutes."]}}